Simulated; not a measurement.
{"formula": "V12AlAs3", "space_group": "Pmmm", "property": "orbital make-up of the electronic states", "method": {"name": "r²SCAN, with Löwdin's projections of the states", "program": "our DFT code", "known_error": "In our tests on 61 crystals, our DFT code and VASP agreed within 0.05 eV on a centre and 1 point on a share nine times in ten, but another choice of orbitals often changes a share by 10 to 60% of itself, and typically moves a centre by 0.1 eV, or by 0.3 for an early metal's d and 0.7 for a metal's p."}, "notes": ["Our DFT code projects the states on free atoms' orbitals, made orthogonal by Löwdin's method, and our own script averages over energy, so counts and shares are approximate.", "A shell's centre is the mean energy of the middle 80% of its filled states, over all its element's atoms, and its marks are the means around their 10% and 90% points. Its count includes its share of the bonds, so a formally empty shell has one too.", "Energies are from the Fermi level, and states are counted down to −17 eV. A shell may have gaps between its marks, so its centre is a mean and needn't be a level. Weight in a distant band can pull a mark far out, and the centre too.", "Densities of states are of both spins, and are converged to about 5%, except beside narrow peaks and in dips. Those at the Fermi level are averaged over about 0.1 eV, so beside a steep edge they take in its tail.", "The rest of the states lies in shells that aren't named, such as most elements' outer s, or in no orbital, as between the atoms. Most metals' empty p shells aren't projected on, so their neighbours' counts and shares take in part of that weight."], "values": {"filled_shells": {"V 3d": {"electrons_per_atom": 4.1, "centre_eV": -1.46, "lower_mark_eV": -4.0, "upper_mark_eV": -0.2}, "Al 3p": {"electrons_per_atom": 2.6, "centre_eV": -2.44, "lower_mark_eV": -4.8, "upper_mark_eV": -0.7}, "As 4s": {"electrons_per_atom": 1.5, "centre_eV": -12.45, "lower_mark_eV": -12.9, "upper_mark_eV": -10.2}, "As 4p": {"electrons_per_atom": 3.8, "centre_eV": -4.79, "lower_mark_eV": -6.1, "upper_mark_eV": -2.5}}, "states_at_the_fermi_level_per_eV_per_atom": 1.1, "mean_states_per_eV_per_atom_in_ranges_from_the_fermi_level": {"−1.5 to 0 eV": 1.22, "−0.3 to 0 eV": 1.55, "0 to 0.3 eV": 0.53, "0 to 1.5 eV": 0.58}, "shares_at_the_fermi_level_percent": {"V 3d": 89, "Al 3p": 2, "As 4p": 1, "the rest": 8}, "states_at_the_fermi_level_per_eV_per_atom_of_its_element": {"V 3d": 1.31, "Al 3p": 0.32, "As 4s": 0.009, "As 4p": 0.07}}, "structure": {"cell": {"a": 4.73, "b": 4.729, "c": 9.445}, "sites": [["V", "2i", 0.2488, 0, 0], ["V", "2j", 0.248, 0, 0.5], ["V", "2r", 0, 0.5, 0.1262], ["V", "2r", 0, 0.5, 0.3749], ["V", "4v", 0.5, 0.2479, 0.2525], ["Al", "1f", 0.5, 0.5, 0], ["As", "1h", 0.5, 0.5, 0.5], ["As", "2q", 0, 0, 0.2498]], "relaxed_in": "r²SCAN", "starting_structure": "a guess, made by putting other elements into another crystal's structure, and relaxing or resizing it with learned potentials"}, "ground_state": {"method": "r²SCAN", "program": "our DFT code", "energy_above_hull_meV_per_atom": 27, "magnetic_order": "none"}, "notes_on_the_results": {"notes": ["Within 1.5 eV of the Fermi level the density of states, per eV and atom and averaged over about 0.1 eV, is highest (1.57) at −0.10 eV. It stays above half of that from −2.33 to +0.08 eV, which reaches beyond those 1.5 eV. Within 1.5 eV of the Fermi level it is lowest (0.34) at +0.30 eV."]}, "run_times": {"this_property": ["Our DFT code, r²SCAN single point with density of states (16 atoms, 256 k-points, 1,372-point k-mesh for the density of states): 50 s on 16 vCPUs (AMD EPYC)."]}}